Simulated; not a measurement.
{"reaction": "SnCl4 + SiCl3 → SnCl3 + SiCl4", "what": "Abstraction in the gas: SiCl3 takes Cl from Sn.", "about": "One reaction of two uncharged molecules in the gas. The first is a precursor for atomic layer or chemical vapour deposition, a fragment of one or the product of its earlier exchanges, and the other a co-reactant, etchant, by-product or radical that it may meet. Such reactions run where doses overlap, and are only analogues of those on a surface. The reaction was listed by rule, so the same pair may react faster in another way, and its molecules may never have been made. Each is taken as a monomer, though some, such as BH3 and many of Al's, dimerise. Formulas show which atoms are joined, and no multiple bonds.", "method": {"program": "PySCF 2.15.1, in Gaussian basis sets with density fitting. Elements beyond Kr have scalar-relativistic core potentials, and lighter ones no relativity.", "search": "The learned potential OrbMol-v2 searched each molecule's shapes, conformers and spins. It sought the path from random guesses with the bonds half made, and by drawing the free molecules together, and followed each saddle down on both sides. Isomers of one complex are taken to interconvert freely.", "structures": "The lowest few forms of each molecule and the lowest path's saddles were relaxed in ωB97X-D3(BJ), in def2-TZVP with def2-SVP on C and H. So were that path's intermediates, and the reactants' complex and the deepest one where the potential binds them by over 34 kJ/mol, in one whole spin. That functional also gave the harmonic vibrations (by finite differences), the dipoles, the Mayer bond orders and the Hirshfeld charges, whose free atoms are spherical, spin-restricted Hartree–Fock ones.", "energies": "Single points on those structures in def2-TZVPD, with no counterpoise correction. ωB97M-V is the main method, and each molecule has the spin that is lowest in it. Open shells are unrestricted, and so is a singlet saddle, pair's complex or molecule with a partly filled d shell, where ωB97X-D3(BJ) finds that lower. Those states were tested for stability only in that functional, from which the others start. The d⁰ molecules of Cr, Ru and Os were tested too, unless a doubt says otherwise, but are taken as open shells only where all four functionals prefer that by 8 kJ/mol or more, since exact exchange favours it. Other singlet molecules are restricted and untested. r²SCAN has no exact exchange, and usually puts barriers too low. Spin–orbit coupling is left out, but for the levels of free O, OH and halogen atoms, which are from separate first-order PBE0 runs in our DFT code.", "CCSD(T)": "On restricted Hartree–Fock orbitals with a frozen core, in def2-TZVPP, plus MP2's change on going to def2-QZVPP. It isn't extrapolated to a complete basis. Transition metals' outer s and p shells, and the d shells of Ga to Br and In to I, are correlated in these valence bases with no counterpoise correction, which overbinds their saddles and complexes (by up to 26 kJ/mol, or 39%, in a few tests in MP2).", "thermal_terms": "Ideal gases at 1 bar, of rigid rotors with unscaled harmonic vibrations, each in one conformer. The entropy of modes under about 100 cm⁻¹ is damped by Grimme's formula. All the methods share these terms.", "rates": "Transition-state theory from the free reactants over each saddle, with Eckart's tunnelling. That is in series with their meeting, as hard spheres 5 Å across, and with the products' parting, by detailed balance with such a meeting (or for a single product, with its falling apart at kT/h). They're forward rates, in the limit of high pressure, with any complex in a steady state. An error of 10 kJ/mol changes one eightfold at 300 °C. The shared entropies' error can be tenfold too, and isn't in the spread."}, "known_errors": ["Against measurements on small molecules, ωB97M-V missed three of our five marks. Its reaction enthalpies are off by 7 kJ/mol on average (8%) in 27 cases with no transition metal, which passed, and by 20 (24%) in 14 with one, which missed. Its 16 rates of abstraction are off threefold on average, which passed. Its 12 other rates are off twentyfold, and their changes between like cases by 106%, which missed. The worst are its only two of transition metals: Ti(NMe2)4 with NH3 is ten million times too slow, for no known reason, and Fe(CO)4 with H2, which changes spin, 20,000 times too fast. Its 20 activation energies are off by 7 kJ/mol (42%), which missed. In that order CCSD(T), which lacks that Ti case, is off by 6%, 16%, elevenfold, eightfold and 21%. Four more cases have no calculated rate. Nearly all the rates are of silanes and germanes, and none is of Mo, W, Ru, Rh or Ir, nor of an exchange between centres, a silylation, an addition to an oxo or a transfer of O.", "In 47 random cases with a rate, most of them small, a separate search from other random starts gave one over ten times higher in 1 (2%), by 300,000 times, and over ten times lower in 2.", "DFT refines only the potential's lowest saddle for a stage, unless that fails. "], "molecules": {"SnCl4": {"spin": "singlet", "reacting_bonds": ["Sn–Cl 2.28 Å, order 1.04"], "charges_e": ["Sn +0.56"], "dipole_D": 0.02, "symmetry_number": 12}, "SiCl3": {"spin": "doublet", "dipole_D": 0.59, "symmetry_number": 3}, "SnCl3": {"spin": "doublet", "charges_e": ["Sn +0.51"], "dipole_D": 2.12, "symmetry_number": 3}, "SiCl4": {"spin": "singlet", "reacting_bonds": ["Si–Cl 2.02 Å, order 1.25"], "charges_e": ["Si +0.34"], "dipole_D": 0.01, "symmetry_number": 12}}, "reaction_enthalpy_at_298_K_kJ_mol": {"ωB97M-V": -117.4, "PW6B95-D3(BJ)": -112.8, "PBE0-D3(BJ)": -107.0, "r²SCAN-D4": -108.2, "CCSD(T)": -101.9, "range": "15.5 kJ/mol, 14% of their mean size", "signs": "agree"}, "of_which_zero_point_kJ_mol": 1.6, "reaction_entropy_at_298_K_J_mol_K": -4.1, "ωB97M-V_reaction_free_energy_at_1_bar_kJ_mol": {"100 °C": -116.0, "200 °C": -115.7, "300 °C": -115.5, "400 °C": -115.2}, "paths": [{"whole_spin": "doublet", "tries": 192, "path": "The lowest found. A lower one may exist.", "stages": [{"saddle_between": "the reactants' complex and the products' complex, by descents in DFT", "imaginary_mode_cm-1": "318i", "enthalpy_over_the_free_reactants_at_298_K_kJ_mol": {"ωB97M-V": 12.6, "PW6B95-D3(BJ)": -2.1, "PBE0-D3(BJ)": -4.4, "r²SCAN-D4": -10.0, "CCSD(T)": 16.9, "range": "26.9 kJ/mol, 292% of their mean size", "signs": "differ"}, "of_which_zero_point_kJ_mol": -0.8, "entropy_at_298_K_J_mol_K": -136.5, "parting": ["Sn–Cl 2.40 Å, order 0.77"], "forming": ["Si–Cl 2.59 Å, order 0.40"], "charge_on_the_first_reactants_atoms_e": -0.04, "spin_on_them": 0.38, "structure_Å": "Sn 0.00 0.00 0.00; Cl 1.06 -1.51 1.35; Cl -0.84 1.83 1.30; Cl -1.72 -1.06 -1.08; Cl 1.49 0.76 -1.56; Cl -3.78 3.75 2.69; Si -1.75 3.82 2.70; Cl -1.11 5.55 1.85; Cl -1.04 3.66 4.59"}], "lowest_complexes_found": [{"what": "the reactants' complex", "enthalpy_over_the_free_reactants_at_298_K_kJ_mol": {"ωB97M-V": -10.5, "PW6B95-D3(BJ)": -16.6, "PBE0-D3(BJ)": -16.9, "r²SCAN-D4": -12.5, "range": "6.4 kJ/mol, 45% of their mean size", "signs": "agree"}, "entropy_at_298_K_J_mol_K": -155.2, "parting": ["Sn–Cl 2.28 Å, order 1.03"], "forming": ["Si–Cl 3.47 Å, order 0.03"], "other_bonds_between_the_two": ["Sn–Si 3.36 Å, order 0.16"], "charge_on_the_first_reactants_atoms_e": 0.0, "spin_on_them": 0.19}]}], "rates": {"°C": [100, 200, 300, 400], "log10_rate_constant_cm3_per_molecule_and_s": {"ωB97M-V": [-15.5, -15.2, -14.9, -14.8], "PW6B95-D3(BJ)": [-13.5, -13.6, -13.6, -13.6], "PBE0-D3(BJ)": [-13.1, -13.3, -13.4, -13.4], "r²SCAN-D4": [-12.4, -12.7, -12.9, -13.0], "CCSD(T)": [-16.1, -15.6, -15.3, -15.1], "range": [3.7, 2.9, 2.4, 2.1]}, "ωB97M-V_log10_chance_per_collision": [-5.9, -5.6, -5.4, -5.3], "ωB97M-V_limited_at_300_°C_by": "a saddle", "ωB97M-V_tunnelling_factor_at_the_highest_saddle": [1.1, 1.0, 1.0, 1.0]}, "run_times": ["search over shapes, conformers and spins, with the learned potential OrbMol-v2, 4 runs (4 to 5 atoms): 10 to 13 s each on 4 vCPUs (AMD EPYC, Intel Xeon).", "ωB97X-D3(BJ) relaxations and vibrations, and single points in four functionals, in PySCF, 3 runs (4 to 5 atoms): 105 to 148 s each on 8 vCPUs (AMD EPYC, Intel Xeon).", "ωB97X-D3(BJ) relaxations and vibrations, and single points in four functionals, in PySCF (4 atoms): 217 s on 4 vCPUs (AMD EPYC).", "search for a reaction's path, with the learned potential OrbMol-v2, 2 runs (9 atoms): 124 to 290 s each on 16 vCPUs (AMD EPYC).", "ωB97X-D3(BJ) saddle search and vibrations, and single points in four functionals, in PySCF (9 atoms): 4,909 s on 16 vCPUs (AMD EPYC).", "ωB97X-D3(BJ) relaxation of a complex, its vibrations, and single points in four functionals, in PySCF (9 atoms): 1,383 s on 16 vCPUs (AMD EPYC).", "CCSD(T) in a triple-zeta basis, and MP2 in that and a quadruple-zeta one, in PySCF (9 atoms): 18,577 s on 32 vCPUs (AMD EPYC).", "CCSD(T) in a triple-zeta basis, and MP2 in that and a quadruple-zeta one, in PySCF, 4 runs (4 to 5 atoms): 164 to 489 s each on 8 vCPUs (AMD EPYC)."]}